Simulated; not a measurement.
{"title": "Diffusion of Be through RhSi, as an interstitial", "series": ["Be in silicides, between the sites", "Guests in RhSi, between the sites"], "method": "Plane-wave PAW DFT in our DFT code, in a neutral periodic cell of the ideal crystal, of fixed size, at 0 K, with no zero-point energy or spin–orbit coupling. The learned potential PET-OMat-S 1.0 proposed starting structures, and gives none of the values. r²SCAN relaxed them with quicker settings: a 2×2×2 k-mesh, a smearing of 0.2 eV, coarser grids, larger cores for a host's late metals, and plane waves that fade out around 390 eV. r²SCAN's energies are single points at those structures, on a 6×6×5 mesh (interpolated from a coarser one) with that cutoff at 450 eV and a search for lower electronic and magnetic states, and are extrapolated from a smearing of 0.1 eV to none. PBEsol, RPBE and optB86b-vdW gave single points on the coarse mesh, with spin only where r²SCAN has moments and with those structures stretched to each one's own lattice, and take r²SCAN's correction for the mesh.", "search": "The potential found 9 forms and tried 40 paths between them. r²SCAN then made 12 relaxations, screened the saddles that could matter by single points, and made 4 climbing-image elastic bands, from bent starts. No saddle's vibrations were calculated. The search lets the guest push out a host atom that stays near, but adds no other defect to the ideal crystal. This is diffusion through the perfect lattice, while in a real film grain boundaries are often much faster.", "definitions": "The migration barrier is the highest saddle of the lowest path found on which the guest can travel without end, over the defect's lowest form. The highest saddle over the guest's own element is the solution energy plus the barrier. The guest comes from hexagonal close-packed Be. A relaxation volume is by how much the defect would swell the crystal at a fixed shape (which the bulk modulus also assumes), and directions are on the conventional cell's three axes.", "known_errors": "Interstitials' barriers in compounds haven't been checked against measurements. In tests, a final mesh 1.6 times as dense moved 9 barriers by 0.01 eV on average (0.4% of their size, and 0.03 eV at most), and 21 vacancies' formation energies by 0.03 eV on average (1.4% of their size, and 0.13 eV at most). Cells of twice the size moved 14 barriers by 0.09 eV on average (3.0% of their size, and 0.39 eV at most), and 12 vacancies' formation energies by 0.07 eV on average (2.3% of their size, and 0.29 eV at most). VASP in our DFT code's place moved 7 barriers by 0.01 eV on average (0.3% of their size, and 0.02 eV at most), and 4 vacancies' formation energies by 0.01 eV on average (0.3% of their size, and 0.02 eV at most). The search can miss a lower path or form. Of 53 routes that a test searched again, twice as hard and with other potentials, 4 ended with a saddle or a resting form over 0.1 eV lower, and 2 with one that much higher, by up to 23% of the barrier. ", "host": {"name": "RhSi", "structure": "MnP type", "space_group": "Pnma (62)", "r²SCAN lattice constants, Å": [5.545, 3.092, 6.376], "r²SCAN bulk modulus, GPa": 218, "supercell": "96 sites, at least 11.26 Å from their images", "formation energy, eV per atom": {"r²SCAN": -0.85, "PBEsol": -0.88, "RPBE": -0.79, "optB86b-vdW": -0.78}, "r²SCAN mean Bader charges, e": {"Rh": -0.81, "Si": 0.81}, "r²SCAN chemical potentials, in eV from the pure elements'": {"Rh-rich": {"Rh": 0.0, "Si": -1.69}, "Si-rich": {"Rh": -1.69, "Si": 0.0}}}, "values": {"migration barrier, eV": {"r²SCAN": 1.67, "PBEsol": 1.7, "RPBE": 1.57, "optB86b-vdW": 1.64}, "solution energy, eV": {"r²SCAN": 0.25, "PBEsol": 0.38, "RPBE": 0.25, "optB86b-vdW": 0.28}, "highest saddle over the guest's own element, eV": {"r²SCAN": 1.92, "PBEsol": 2.07, "RPBE": 1.82, "optB86b-vdW": 1.92}, "directions": "That barrier is for travel within the (1 0 0) plane or any equivalent.", "migration barrier in all three dimensions, eV": {"r²SCAN": 1.86, "PBEsol": 1.91, "RPBE": 1.73, "optB86b-vdW": 1.74}, "agreement": "r²SCAN, PBEsol, RPBE and optB86b-vdW put the migration barrier from 1.57 to 1.70 eV, a spread of 8% of r²SCAN's value."}, "rates": {"about": "Each is log₁₀ of a rate in s⁻¹, as ν exp(−E/kT) with that functional's energy. ν is 8.2 THz, the frequency in a sine-shaped well of the limiting hop's r²SCAN height, length and mass. That leaves out the entropy and the number of equivalent hops, which can add two or more decades, and an error of 0.1 eV is 0.75 decades at 400 °C.", "one interstitial's passages over the highest saddle": {"100 °C": {"r²SCAN": -9.6, "PBEsol": -10.0, "RPBE": -8.3, "optB86b-vdW": -9.2}, "400 °C": {"r²SCAN": 0.4, "PBEsol": 0.2, "RPBE": 1.2, "optB86b-vdW": 0.6}, "800 °C": {"r²SCAN": 5.1, "PBEsol": 5.0, "RPBE": 5.6, "optB86b-vdW": 5.2}}}, "the lowest form, in r²SCAN": {"form": "The guest lies off the sites, 1.9 Å from the nearest.", "guest's nearest atoms' distances, Å": {"Si": [2.14, 2.14, 2.25, 2.35], "Rh": [2.29, 2.29, 2.31, 2.31, 2.45]}, "guest's Bader charge, e": 1.6, "guest's Bader volume, Å³": 1.7, "guest's moment, μB": 0.0, "relaxation volume, Å³": 7.1, "atoms around the guest (x y z from it, Å)": "Si 0.24 1.75 -1.21; Si 0.24 -1.75 -1.21; Si -0.56 0.00 2.18; Rh -1.52 1.61 0.58; Rh -1.52 -1.61 0.58; Rh 1.22 1.59 1.14; Rh 1.22 -1.59 1.14; Si 2.32 0.00 -0.35; Rh -1.49 0.00 -1.95; Rh 1.24 0.00 -2.57; Si -3.29 0.00 -0.34"}, "the highest saddle, in r²SCAN": {"on a hop in which": "the guest moves 2.19 Å and an atom of Si moves 1.64 Å", "guest's nearest atoms' distances, Å": {"Rh": [2.17, 2.19, 2.31, 2.4, 2.77], "Si": [2.17]}, "guest's Bader charge, e": 1.57, "guest's Bader volume, Å³": 2.2, "guest's moment, μB": 0.0, "relaxation volume, Å³": 10.5, "atoms around the guest (x y z from it, Å)": "Rh 1.27 1.45 0.98; Si 0.09 -1.57 -1.50; Rh -1.58 1.48 0.33; Rh 1.20 -1.79 0.83; Rh -1.54 -1.82 0.28; Rh -1.56 -0.15 -2.28; Si 2.21 1.30 -1.28; Si 0.21 2.86 -0.62; Si -0.53 1.32 2.57; Si -2.55 -0.20 1.79; Si -0.52 -1.79 2.54; Rh 1.25 -0.15 -2.94; Si 2.43 -1.73 -1.39; Si 2.97 -0.22 1.82"}, "path": {"about": "Energies here are r²SCAN's with the quicker settings, over form A, which is the lowest with the final ones. These hops can be repeated without end, and each round advances the guest by 3.19 Å along [0 0 1] on average.", "forms": {"A": {"energy, eV": 0.0, "form": "The guest lies off the sites, 1.9 Å from the nearest."}, "B": {"energy, eV": 1.58, "form": "The guest is on a site of Si, 0.51 Å from its centre. An atom of Si lies off the sites, 2.14 Å from the guest."}}, "hops": [{"from": "A", "to": "B", "in which": "the guest moves 2.19 Å and an atom of Si moves 1.64 Å", "top, eV": 1.67}, {"from": "B", "to": "A", "in which": "an atom of Si moves 1.59 Å and the guest moves 1.55 Å", "top, eV": 1.59}]}, "run_times": ["r²SCAN relaxation of the perfect supercell, in our DFT code (96 atoms): 36 s on 16 vCPUs (AMD EPYC).", "r²SCAN single points at the full cutoff, on the fine mesh with a search for lower electronic states, and on the coarse mesh, in our DFT code, 6 runs (96 to 97 atoms): 27 to 65 s each on one H100.", "single points in PBEsol, RPBE, optB86b-vdW, in our DFT code, 2 runs (96 to 97 atoms): 8 to 26 s each on one H100.", "relaxations of a reference crystal or molecule in each functional, in our DFT code, 8 runs (1 to 8 atoms): 6 to 69 s each on 8 vCPUs (AMD EPYC, Intel Xeon).", "a search for forms and paths with the learned potential PET-OMat-S 1.0, which only proposes structures (97 atoms): 1,149 s on 8 vCPUs (AMD EPYC).", "a stretch of the search for the lowest path, which is many r²SCAN relaxations and elastic bands, in our DFT code (97 atoms): 92 s on one H100."]}